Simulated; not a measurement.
{"formula": "FrPaAs2", "space_group": "R-3m", "property": "effective masses", "method": {"name": "r²SCAN+rVV10 without spin–orbit coupling or phonons, as the bare bands' conductivity masses, averaged over each edge's carriers at 300 K", "program": "The DFT code and BoltzTraP2 26.3.1"}, "notes": ["A carrier's mass is the harmonic mean over directions.", "The distance to the next band is the least at one k-point, among the states within 0.1 eV of the edge.", "In reality an actinide's 5f bands are much changed by spin–orbit coupling and by correlation, which are left out, so the figures for any edge that is made of them are only a rough guide.", "Coordinates of k are in the reciprocal axes of the conventional cell.", "The remaining notes are on the crystal's structure and ground state.", "Nearly all the compounds of Fr from which the hull is built are copies of like elements' compounds, so a missing competing phase is likelier than usual.", "Few compounds of Pa have been made, so a missing competing phase is likelier than usual.", "The gap in r²SCAN+rVV10 is typically 20 to 30% too narrow, by our tests."], "caution": "Some of these results are doubtful; see the notes after them.", "values": {"electron_mass_mₑ": 6.6, "electron_masses_by_direction_mₑ": {"in the ab plane": 9.6, "along c": 4.1}, "electron_density_of_states_mass_mₑ": 6.6, "effective_density_of_conduction_states_at_300_K_per_cm3": 4.3e+20, "conduction_bottom_at": "zone-boundary point k = (0, 0, 1.5)", "distance_to_the_next_conduction_band_eV": 0.14, "hole_mass_mₑ": 1.2, "hole_masses_by_direction_mₑ": {"in the ab plane": 0.98, "along c": 1.8}, "hole_density_of_states_mass_mₑ": 7.1, "effective_density_of_valence_states_at_300_K_per_cm3": 4.8e+20, "valence_top_at": "near k = (0.25, 0.08, 1)", "distance_to_the_next_valence_band_eV": 0.19}, "structure": {"cell": {"a": 4.279, "c": 25.367}, "sites": [["Fr", "3a", 0, 0, 0], ["Pa", "3b", 0, 0, 0.5], ["As", "6c", 0, 0, 0.2228]], "relaxed_in": "r²SCAN+rVV10", "starting_structure": "a guess, made by putting other elements into another crystal's structure, with its cell estimated from like compounds, by learned potentials and a fit to DFT's volumes"}, "ground_state": {"method": "r²SCAN+rVV10", "program": "dft", "energy_above_hull_meV_per_atom": 0, "magnetic_order": "none"}, "notes_on_the_results": {"notes": ["HSE06 puts the conduction bottom near k = (0.37, 0, 1.5), so the electrons' masses may differ from these."], "on_the_method": {"known_error": "We have no test on bands as narrow as its electrons', whose masses depend strongly on the functional, and whose real carriers often hop as small polarons."}}, "run_times": {"this_property": ["r²SCAN+rVV10 single point with band energies, 5 runs (4 atoms, 81 k-points): from 19 s (bands at 50 k-points) to 65 s (bands at 284 k-points) on 4 vCPUs (Intel Xeon), summing to 3.3 min.", "r²SCAN+rVV10 single point with band energies, 2 runs (4 atoms, 81 k-points, bands at 320 k-points): 7 to 13 s each on 16 vCPUs.", "BoltzTraP2, band interpolation and Boltzmann transport (4 atoms, 8 bands, 580 irreducible k-points): 28 s on 4 vCPUs (AMD EPYC).", "Together these used 20 vCPU-minutes."]}}